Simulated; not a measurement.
{"subject": "Diffusion of H along the Σ9 (221)[1-10] symmetric tilt boundary of Ir (fcc)", "series": ["Solutes and the host's own atoms diffusing along the Σ9 (221)[1-10] symmetric tilt boundary of Ir (fcc), in which the moving element changes", "Diffusion of H along grain boundaries of Ir (fcc), in which the boundary changes", "Diffusion of H along the Σ9 (221)[1-10] symmetric tilt boundary of metals, in which the host changes"], "method": "Plane-wave PAW r²SCAN, at a cutoff of 570 eV, with no spin–orbit coupling, zero-point energy, tunnelling or entropy. The periodic cell has 152 sites and one defect, 9.8 Å from its images. Its size is fixed, as are the atoms at its second boundary, 12.5 Å away. The perfect crystal's cell has 108 sites, and meshes that are about as dense. A learned potential proposed the defect's forms and the hops between them, some of several atoms at once, within about 4.5 Å of the boundary. An optimiser of ours then relaxed on r²SCAN's forces the forms that might be lowest, and the forms and saddles of the lowest routes, aiming at 0.03 eV/Å, on 4 k-points and with a Gaussian smearing of 0.25 eV. Those runs had no spin. Hops in which atoms pass from site to site in a ring round the cell were left out. Each relaxed hop was traced from end to end, in steps that move no atom by more than about 0.7 Å, so a short one may have no points but its ends and its top. No frequencies were calculated. Each energy is a single point on 28 k-points, with a search for lower electronic states, extrapolated from a smearing of 0.15 eV. There the program solves a few k-points and interpolates to the rest, and the search's trials take a coarser mesh. The other methods are such single points on r²SCAN's deciding structures, on 28 k-points, scaled to their own volume of Ir: PBEsol (480 eV, lengths × 0.9959) and RPBE (480 eV, lengths × 1.011). Lengths, charges and moments are r²SCAN's. A route is a chain of hops that carries H on without end, at least partly along the named direction, and its migration barrier is its highest point over that defect's lowest form. Each activation energy counts from the lowest state in its own cell, so where the boundary binds the mover it can have a higher one than the crystal and still carry more. An activation energy adds the cost of forming that defect from the lowest state of H in the same cell, with the host's atoms taken from or given to the perfect crystal. H was made to travel only as an interstitial.", "known_errors": "In random cases without a gap, a second search, twice as hard and on another potential, changed the easiest direction's value by 0.03 eV on average (2% of the mean value), and by over 0.1 eV in 4 of 32, and the other direction's by 0.02 eV on average (1% of the mean value), and by over 0.1 eV in 3 of 32. In tests, mostly of metals' grain boundaries, a new search in a cell of about twice the area changed the easiest direction's value by 0.15 eV on average (8% of the mean value), and by over 0.1 eV in 7 of 12, and the other direction's by 0.13 eV on average (6% of the mean value), and by over 0.1 eV in 3 of 11. One ordered boundary or interface at 0 K isn't a real one, which is more disordered and has many routes.", "lab_check": "This sort missed its lab check, of activation energies in metals. Differences between guests in one metal were off by 0.41 eV, or 148% of their measured size. Differences between metals' self-diffusion were off by 0.50 eV, or 54% of their measured size. Most guests' measurements are of the triple product, which includes segregation, and were compared with the route's top over the guest in the perfect crystal. The median of three of our higher-energy boundaries stood for a polycrystal. Each was taken in its easiest direction, though a real polycrystal needs the harder ones too.", "clean_boundary": {"method": "r²SCAN", "crystal": "fcc", "sigma": 9, "disorientation_deg": 38.94, "energy_J_m2": 1.286, "excess_volume_A": 0.3, "work_of_separation_J_m2": 4.45, "roomiest_hole_radius_A": 2.12, "roomiest_hole_radius_in_the_bulk_A": 1.92, "repeat_in_coincidence_cells": 1, "found_by": "A search of 1,811 trials on interatomic potentials, ranked by the learned PET-MAD, varied the grains' slide, the boundary's number of atoms and its repeat, at the crystal's composition. r²SCAN relaxed the lowest candidates, and this is the lowest of those that ended soundly, or the simplest that ties with it."}, "in_the_perfect_crystal": [{"defect": "H on a site", "searched": {"PET-MAD": {"starts": 5, "forms": 1}, "r²SCAN": {"forms": 1}}, "forms": [{"form": "A", "H": {"neighbours_A": {"Ir": [1.84, 1.84, 1.84]}, "next_atom_beyond_those_A": 2.98, "Voronoi_volume_A3": 12.5, "from_the_nearest_Ir_site_A": 1.27, "Bader_charge_e": -0.08}, "over_the_lowest_form_eV": {"r²SCAN": 0.0}}], "lowest_form_over_the_lowest_state_of_H_here_eV": {"r²SCAN": 0.68, "PBEsol": 0.99, "RPBE": 0.7}}, {"defect": "H as an interstitial", "searched": {"PET-MAD": {"starts": 23, "forms": 2, "paths": 8}, "r²SCAN": {"forms": 2, "paths": 1}}, "forms": [{"form": "A", "H": {"neighbours_A": {"Ir": [1.95, 1.96, 1.96, 1.98, 1.98, 1.98]}, "next_atom_beyond_those_A": 3.32, "Voronoi_volume_A3": 7.6, "Bader_charge_e": -0.02}, "over_the_lowest_form_eV": {"r²SCAN": 0.0}}, {"form": "B", "H": {"neighbours_A": {"Ir": [1.77, 1.77, 1.77, 1.77]}, "next_atom_beyond_those_A": 3.19, "Voronoi_volume_A3": 8.7, "Bader_charge_e": -0.19}, "over_the_lowest_form_eV": {"r²SCAN": 0.16}}], "lowest_form_over_the_lowest_state_of_H_here_eV": {"r²SCAN": 0.0, "PBEsol": 0.0, "RPBE": 0.0}, "main_hops": [{"hop": 1, "between_forms": ["A", "B"], "atoms_that_move_A": [["H", 1.65]], "H_at_the_top": {"neighbours_A": {"Ir": [1.69, 1.7, 1.7]}, "next_atom_beyond_those_A": 2.22, "Voronoi_volume_A3": 8.5, "Bader_charge_e": -0.14}, "top_over_its_two_ends_eV": {"r²SCAN": [0.3, 0.14]}, "top_over_the_lowest_form_eV": {"r²SCAN": 0.3}}], "lowest_route_in_any_direction": {"hops_in_a_repeat": 2, "repeat_A": 2.72, "highest_hop": 1, "migration_barrier_eV": {"r²SCAN": 0.3, "PBEsol": 0.43, "RPBE": 0.31}}}], "at_the_boundary": [{"defect": "H on a site", "searched": {"PET-MAD": {"starts": 23, "forms": 9}, "r²SCAN": {"forms": 2}}, "forms": [{"form": "A", "H": {"height_A": 0.5, "neighbours_A": {"Ir": [1.72, 1.77]}, "next_atom_beyond_those_A": 2.72, "Voronoi_volume_A3": 14.1, "from_the_nearest_Ir_site_A": 1.42, "Bader_charge_e": -0.04}, "over_the_lowest_form_eV": {"r²SCAN": 0.0}}], "lowest_form_over_the_lowest_state_of_H_here_eV": {"r²SCAN": 1.19, "PBEsol": 1.41, "RPBE": 1.1}}, {"defect": "H as an interstitial", "searched": {"PET-MAD": {"starts": 71, "forms": 20, "paths": 174}, "r²SCAN": {"forms": 6, "paths": 4, "further_tops_looked_at": 19}}, "forms": [{"form": "A", "H": {"height_A": 0.5, "neighbours_A": {"Ir": [1.72, 1.81]}, "next_atom_beyond_those_A": 2.26, "Voronoi_volume_A3": 11.1, "Bader_charge_e": -0.05}, "over_the_lowest_form_eV": {"r²SCAN": 0.0}}, {"form": "B", "H": {"height_A": 0.59, "neighbours_A": {"Ir": [1.77, 1.86]}, "next_atom_beyond_those_A": 2.17, "Voronoi_volume_A3": 10.9, "Bader_charge_e": -0.01}, "over_the_lowest_form_eV": {"r²SCAN": 0.03}}, {"form": "C", "H": {"height_A": 2.04, "neighbours_A": {"Ir": [1.76, 1.84, 1.84, 2.17, 2.17, 2.32]}, "next_atom_beyond_those_A": 3.17, "Voronoi_volume_A3": 8.1, "Bader_charge_e": -0.06}, "over_the_lowest_form_eV": {"r²SCAN": 0.77}}, {"form": "D", "H": {"height_A": 2.8, "neighbours_A": {"Ir": [1.85, 1.86, 1.86, 2.1, 2.1, 2.1]}, "next_atom_beyond_those_A": 3.26, "Voronoi_volume_A3": 7.7, "Bader_charge_e": -0.06}, "over_the_lowest_form_eV": {"r²SCAN": 0.81}}], "lowest_form_over_the_lowest_state_of_H_here_eV": {"r²SCAN": 0.0, "PBEsol": 0.0, "RPBE": 0.0}, "main_hops": [{"hop": 1, "between_forms": ["A", "A"], "atoms_that_move_A": [["H", 2.74]], "H_at_the_top": {"height_A": 0.68, "neighbours_A": {"Ir": [1.76, 1.84]}, "next_atom_beyond_those_A": 2.08, "Voronoi_volume_A3": 10.3, "Bader_charge_e": -0.05}, "top_over_its_two_ends_eV": {"r²SCAN": [0.2, 0.2]}, "top_over_the_lowest_form_eV": {"r²SCAN": 0.2}}, {"hop": 2, "between_forms": ["B", "D"], "atoms_that_move_A": [["H", 2.79]], "H_at_the_top": {"height_A": 2.22, "neighbours_A": {"Ir": [1.7, 1.7, 1.7]}, "next_atom_beyond_those_A": 2.51, "Voronoi_volume_A3": 9.1, "Bader_charge_e": -0.14}, "top_over_its_two_ends_eV": {"r²SCAN": [0.83, 0.05]}, "top_over_the_lowest_form_eV": {"r²SCAN": 0.87}}, {"hop": 3, "between_forms": ["B", "C"], "atoms_that_move_A": [["H", 3.11]], "H_at_the_top": {"height_A": 1.34, "neighbours_A": {"Ir": [1.7, 1.7, 1.71]}, "next_atom_beyond_those_A": 2.59, "Voronoi_volume_A3": 9.0, "Bader_charge_e": -0.14}, "top_over_its_two_ends_eV": {"r²SCAN": [0.86, 0.12]}, "top_over_the_lowest_form_eV": {"r²SCAN": 0.89}}, {"hop": 4, "between_forms": ["D", "C"], "atoms_that_move_A": [["H", 2.61]], "H_at_the_top": {"height_A": 2.39, "neighbours_A": {"Ir": [1.72, 1.73, 1.75]}, "next_atom_beyond_those_A": 2.32, "Voronoi_volume_A3": 8.7, "Bader_charge_e": -0.1}, "top_over_its_two_ends_eV": {"r²SCAN": [0.13, 0.17]}, "top_over_the_lowest_form_eV": {"r²SCAN": 0.94}}], "lowest_route_along_[1-10]": {"hops_in_a_repeat": 1, "repeat_A": {"[1-10]": 2.72, "[11-4]": 0.0}, "highest_hop": 1, "migration_barrier_eV": {"r²SCAN": 0.2, "PBEsol": 0.18, "RPBE": 0.17}}, "lowest_route_along_[11-4]": {"hops_in_a_repeat": 6, "repeat_A": {"[1-10]": 8.15, "[11-4]": 8.16}, "highest_hop": 4, "migration_barrier_eV": {"r²SCAN": 0.94, "PBEsol": 0.97, "RPBE": 0.86}}}], "result": {"in the perfect crystal": {"carried_in_r²SCAN_by": "H as an interstitial", "activation_energy_eV": {"r²SCAN": 0.3, "PBEsol": 0.43, "RPBE": 0.31}}, "along [1-10]": {"carried_in_r²SCAN_by": "H as an interstitial", "activation_energy_eV": {"r²SCAN": 0.2, "PBEsol": 0.18, "RPBE": 0.17}}, "along [11-4]": {"carried_in_r²SCAN_by": "H as an interstitial", "activation_energy_eV": {"r²SCAN": 0.94, "PBEsol": 0.97, "RPBE": 0.86}}, "segregation_energy_eV_negative_if_bound": {"r²SCAN": -0.87, "PBEsol": -0.82, "RPBE": -0.78}, "easiest_top_over_the_lowest_state_in_the_perfect_crystal_eV": {"r²SCAN": -0.68, "PBEsol": -0.64, "RPBE": -0.6}, "easiest_direction_less_the_perfect_crystal_eV": {"r²SCAN": -0.11, "PBEsol": -0.25, "RPBE": -0.14}, "agreement": "The methods agree on the sign. In r²SCAN, PBEsol and RPBE the activation energy is lower along the boundary. They span 0.14 eV, or 56% of the largest.", "with_the_segregation_energy_counted": {"about": "That difference plus the segregation energy is the change in the activation energy of the flux of H, while it's dilute and in equilibrium with the perfect crystal. A strongly bound one soon fills its sites, and then gains less.", "easiest_direction_less_the_perfect_crystal_eV": {"r²SCAN": -0.98, "PBEsol": -1.07, "RPBE": -0.92}, "agreement": "The methods agree on the sign. In r²SCAN, PBEsol and RPBE that flux has a lower activation energy along the boundary. They span 0.15 eV, or 14% of the largest."}, "log10_rates": {"about": "The common logarithm of (kT/h) exp(−E/kT), per second, with that activation energy as E. The prefactor is assumed, and entropies and correlation are left out, so it may be off by a few powers of ten.", "at_100_C": {"easiest direction": {"r²SCAN": 10.2, "PBEsol": 10.5, "RPBE": 10.6, "spread": 0.4}, "perfect crystal": {"r²SCAN": 8.8, "PBEsol": 7.1, "RPBE": 8.7, "spread": 1.7}}, "at_400_C": {"easiest direction": {"r²SCAN": 11.6, "PBEsol": 11.8, "RPBE": 11.9, "spread": 0.3}, "perfect crystal": {"r²SCAN": 10.9, "PBEsol": 9.9, "RPBE": 10.8, "spread": 1.0}}}}, "structures": {"of": "H as an interstitial, at the boundary, relaxed in r²SCAN", "cell_A": [[5.4376, 8.1564, 0.0], [-5.4376, 8.1564, 0.0], [0.0, 0.0, 24.9579]], "boundary_at_z_A": 12.48, "symbols": "Ir Ir Ir Ir Ir Ir Ir Ir Ir Ir Ir Ir Ir Ir Ir Ir Ir Ir Ir Ir Ir Ir Ir Ir Ir Ir Ir Ir Ir Ir Ir Ir Ir Ir Ir Ir Ir Ir Ir Ir Ir Ir Ir Ir Ir Ir Ir Ir Ir Ir Ir Ir Ir Ir Ir Ir Ir Ir Ir Ir Ir Ir Ir Ir Ir Ir Ir Ir Ir Ir Ir Ir Ir Ir Ir Ir Ir Ir Ir Ir Ir Ir Ir Ir Ir Ir Ir Ir Ir Ir Ir Ir Ir Ir Ir Ir Ir Ir Ir Ir Ir Ir Ir Ir Ir Ir Ir Ir Ir Ir Ir Ir Ir Ir Ir Ir Ir Ir Ir Ir Ir Ir Ir Ir Ir Ir Ir Ir Ir Ir Ir Ir Ir Ir Ir Ir Ir Ir Ir Ir Ir Ir Ir Ir Ir Ir Ir Ir Ir Ir Ir Ir H", "lowest_form_A": [[-0.68, 14.33, 0.55], [-2.04, 8.36, 1.16], [-0.68, 10.69, 1.72], [-2.04, 14.77, 23.24], [-0.68, 12.43, 23.79], [-2.04, 10.25, 24.41], [2.04, 6.18, 0.55], [0.68, 0.2, 1.16], [2.04, 2.53, 1.72], [0.68, 6.61, 23.24], [2.04, 4.28, 23.79], [0.68, 2.1, 24.41], [2.04, 14.33, 0.55], [0.68, 8.36, 1.16], [2.04, 10.69, 1.72], [0.68, 14.77, 23.24], [2.04, 12.43, 23.79], [0.68, 10.25, 24.41], [4.76, 14.33, 0.55], [3.4, 8.36, 1.16], [4.76, 10.69, 1.72], [3.4, 14.77, 23.24], [4.76, 12.43, 23.79], [3.4, 10.25, 24.41], [-2.04, 12.91, 2.4], [-0.68, 15.18, 3.05], [-2.04, 9.3, 3.68], [-0.68, 11.55, 4.3], [-2.04, 13.82, 4.97], [-0.68, 16.1, 5.6], [-2.04, 10.19, 6.24], [-0.68, 12.44, 6.87], [-2.04, 14.72, 7.5], [-0.68, 8.83, 8.16], [-2.04, 11.09, 8.79], [-0.68, 13.36, 9.42], [-2.04, 15.63, 10.07], [-0.68, 9.72, 10.73], [-2.04, 12.03, 11.3], [-0.68, 14.21, 11.94], [-2.04, 10.16, 13.03], [-0.68, 16.12, 13.64], [-2.04, 13.79, 14.21], [-0.68, 11.56, 14.89], [-2.04, 9.3, 15.54], [-0.68, 15.18, 16.16], [-2.04, 12.92, 16.79], [-0.68, 10.65, 17.46], [-2.04, 8.37, 18.09], [-0.68, 14.28, 18.72], [-2.04, 12.03, 19.36], [-0.68, 9.74, 19.99], [-2.04, 15.63, 20.66], [-0.68, 13.38, 21.28], [-2.04, 11.1, 21.9], [-0.68, 8.84, 22.56], [0.68, 4.76, 2.4], [2.04, 7.02, 3.05], [0.68, 1.14, 3.68], [2.04, 3.39, 4.3], [0.68, 5.66, 4.97], [2.04, 7.94, 5.6], [0.68, 2.03, 6.24], [2.04, 4.28, 6.87], [0.68, 6.56, 7.49], [2.04, 0.67, 8.17], [0.68, 2.93, 8.8], [2.04, 5.2, 9.42], [0.69, 7.46, 10.04], [2.04, 1.53, 10.76], [0.68, 3.87, 11.3], [2.04, 6.05, 11.94], [0.68, 1.99, 13.03], [2.04, 7.96, 13.64], [0.68, 5.63, 14.21], [2.04, 3.4, 14.89], [0.68, 1.14, 15.54], [2.04, 7.02, 16.16], [0.68, 4.76, 16.79], [2.04, 2.5, 17.46], [0.68, 0.21, 18.08], [2.04, 6.12, 18.72], [0.68, 3.87, 19.36], [2.04, 1.59, 19.99], [0.68, 7.48, 20.66], [2.04, 5.22, 21.28], [0.68, 2.94, 21.9], [2.04, 0.68, 22.56], [0.68, 12.91, 2.4], [2.04, 15.18, 3.05], [0.68, 9.3, 3.68], [2.04, 11.55, 4.3], [0.68, 13.82, 4.97], [2.04, 16.1, 5.6], [0.68, 10.19, 6.24], [2.04, 12.44, 6.87], [0.68, 14.72, 7.5], [2.04, 8.83, 8.17], [0.68, 11.09, 8.79], [2.04, 13.36, 9.42], [0.68, 15.63, 10.07], [2.04, 9.69, 10.76], [0.68, 12.03, 11.3], [2.04, 14.2, 11.94], [0.69, 10.16, 13.03], [2.04, 16.12, 13.64], [0.68, 13.79, 14.21], [2.04, 11.56, 14.89], [0.68, 9.3, 15.54], [2.04, 15.18, 16.16], [0.68, 12.92, 16.79], [2.04, 10.65, 17.46], [0.68, 8.37, 18.09], [2.04, 14.28, 18.72], [0.68, 12.03, 19.36], [2.04, 9.74, 19.99], [0.68, 15.63, 20.66], [2.04, 13.38, 21.28], [0.68, 11.1, 21.9], [2.04, 8.84, 22.56], [3.4, 12.91, 2.4], [4.76, 15.18, 3.05], [3.4, 9.3, 3.68], [4.76, 11.55, 4.3], [3.4, 13.82, 4.97], [4.76, 16.1, 5.6], [3.4, 10.19, 6.24], [4.76, 12.43, 6.87], [3.4, 14.72, 7.49], [4.76, 8.83, 8.17], [3.4, 11.08, 8.8], [4.76, 13.36, 9.41], [3.38, 15.62, 10.04], [4.76, 9.69, 10.76], [3.39, 12.02, 11.3], [4.76, 14.18, 11.94], [3.4, 10.14, 13.03], [4.76, 16.13, 13.69], [3.4, 13.79, 14.21], [4.76, 11.56, 14.88], [3.4, 9.3, 15.54], [4.76, 15.17, 16.19], [3.4, 12.92, 16.79], [4.76, 10.65, 17.46], [3.4, 8.37, 18.08], [4.76, 14.27, 18.74], [3.4, 12.03, 19.36], [4.76, 9.74, 19.98], [3.4, 15.63, 20.66], [4.76, 13.38, 21.28], [3.4, 11.1, 21.9], [4.76, 8.84, 22.56], [-0.67, 7.83, 11.98]], "top_of_the_easiest_route_A": [[-0.68, 14.33, 0.55], [-2.04, 8.36, 1.16], [-0.68, 10.69, 1.72], [-2.04, 14.77, 23.24], [-0.68, 12.43, 23.79], [-2.04, 10.25, 24.41], [2.04, 6.18, 0.55], [0.68, 0.2, 1.16], [2.04, 2.53, 1.72], [0.68, 6.61, 23.24], [2.04, 4.28, 23.79], [0.68, 2.1, 24.41], [2.04, 14.33, 0.55], [0.68, 8.36, 1.16], [2.04, 10.69, 1.72], [0.68, 14.77, 23.24], [2.04, 12.43, 23.79], [0.68, 10.25, 24.41], [4.76, 14.33, 0.55], [3.4, 8.36, 1.16], [4.76, 10.69, 1.72], [3.4, 14.77, 23.24], [4.76, 12.43, 23.79], [3.4, 10.25, 24.41], [-2.04, 12.91, 2.4], [-0.68, 15.18, 3.05], [-2.04, 9.3, 3.68], [-0.68, 11.55, 4.3], [-2.04, 13.82, 4.97], [-0.68, 16.1, 5.6], [-2.04, 10.19, 6.24], [-0.68, 12.44, 6.87], [-2.04, 14.72, 7.5], [-0.68, 8.83, 8.17], [-2.04, 11.09, 8.79], [-0.68, 13.37, 9.42], [-2.04, 15.63, 10.08], [-0.68, 9.71, 10.75], [-2.04, 12.03, 11.31], [-0.68, 14.21, 11.94], [-2.04, 10.14, 13.02], [-0.68, 16.12, 13.65], [-2.04, 13.78, 14.21], [-0.68, 11.55, 14.88], [-2.04, 9.29, 15.54], [-0.68, 15.17, 16.16], [-2.04, 12.92, 16.79], [-0.68, 10.65, 17.46], [-2.04, 8.36, 18.09], [-0.68, 14.27, 18.72], [-2.04, 12.03, 19.36], [-0.68, 9.74, 19.99], [-2.04, 15.63, 20.66], [-0.68, 13.38, 21.28], [-2.04, 11.1, 21.9], [-0.68, 8.84, 22.56], [0.68, 4.76, 2.4], [2.04, 7.02, 3.05], [0.68, 1.14, 3.68], [2.04, 3.39, 4.3], [0.68, 5.66, 4.97], [2.04, 7.95, 5.6], [0.68, 2.04, 6.24], [2.04, 4.28, 6.87], [0.68, 6.57, 7.5], [2.04, 0.68, 8.16], [0.68, 2.94, 8.79], [2.04, 5.21, 9.42], [0.69, 7.48, 10.07], [2.03, 1.56, 10.74], [0.68, 3.87, 11.3], [2.04, 6.06, 11.94], [0.68, 1.98, 13.02], [2.04, 7.96, 13.65], [0.68, 5.62, 14.21], [2.04, 3.4, 14.88], [0.68, 1.13, 15.54], [2.04, 7.02, 16.16], [0.68, 4.76, 16.79], [2.04, 2.49, 17.46], [0.68, 0.21, 18.09], [2.04, 6.12, 18.72], [0.68, 3.87, 19.36], [2.04, 1.59, 19.98], [0.68, 7.48, 20.66], [2.04, 5.22, 21.28], [0.68, 2.94, 21.9], [2.04, 0.68, 22.56], [0.68, 12.91, 2.4], [2.04, 15.18, 3.05], [0.68, 9.3, 3.67], [2.04, 11.55, 4.3], [0.68, 13.82, 4.97], [2.04, 16.1, 5.6], [0.68, 10.19, 6.24], [2.04, 12.44, 6.87], [0.68, 14.72, 7.5], [2.04, 8.84, 8.17], [0.68, 11.09, 8.79], [2.04, 13.36, 9.41], [0.67, 15.63, 10.06], [2.04, 9.7, 10.76], [0.68, 12.02, 11.3], [2.01, 14.19, 11.95], [0.68, 10.14, 13.03], [2.03, 16.11, 13.68], [0.68, 13.78, 14.21], [2.04, 11.55, 14.89], [0.68, 9.29, 15.54], [2.04, 15.17, 16.17], [0.68, 12.91, 16.79], [2.04, 10.65, 17.46], [0.68, 8.36, 18.09], [2.04, 14.27, 18.73], [0.68, 12.03, 19.36], [2.04, 9.74, 19.99], [0.68, 15.63, 20.66], [2.04, 13.38, 21.28], [0.68, 11.1, 21.9], [2.04, 8.84, 22.56], [3.4, 12.91, 2.4], [4.76, 15.18, 3.05], [3.4, 9.3, 3.68], [4.76, 11.55, 4.3], [3.4, 13.82, 4.96], [4.76, 16.1, 5.6], [3.4, 10.19, 6.24], [4.76, 12.44, 6.87], [3.4, 14.71, 7.48], [4.76, 8.84, 8.17], [3.4, 11.09, 8.8], [4.76, 13.37, 9.42], [3.4, 15.65, 10.05], [4.76, 9.7, 10.76], [3.4, 12.03, 11.31], [4.78, 14.2, 11.94], [3.4, 10.14, 13.03], [4.77, 16.11, 13.67], [3.4, 13.78, 14.22], [4.76, 11.55, 14.89], [3.4, 9.29, 15.54], [4.76, 15.17, 16.17], [3.4, 12.91, 16.79], [4.76, 10.65, 17.46], [3.4, 8.36, 18.09], [4.76, 14.27, 18.72], [3.4, 12.03, 19.36], [4.76, 9.74, 19.99], [3.4, 15.63, 20.66], [4.76, 13.38, 21.28], [3.4, 11.1, 21.9], [4.76, 8.84, 22.56], [-2.21, 7.41, 11.8]]}, "run_times": ["search for forms and paths on the learned potential PET-MAD, 13 runs (108 to 153 atoms): 3 to 508 s each on 8 vCPUs (AMD EPYC, Intel Xeon).", "search for forms and paths on the learned potential PET-MAD (153 atoms): 1,738 s on 16 vCPUs (AMD EPYC).", "r²SCAN relaxations of forms, paths and saddles in the DFT code, 16 runs (152 to 153 atoms): 197 to 2,985 s each on 16 vCPUs (AMD EPYC, Intel Xeon).", "r²SCAN single point, with a search for lower electronic states, in the DFT code, 13 runs (108 to 153 atoms): 322 to 2,379 s each on 16 vCPUs (AMD EPYC, AMD EPYC 9755, Intel Xeon, Intel Xeon 6975P-C).", "PBEsol stresses of the perfect crystal, for its lattice, in the DFT code (1 atoms): 5 s on 16 vCPUs (AMD EPYC).", "PBEsol single point, with a search for lower electronic states, in the DFT code, 2 runs (109 to 152 atoms): 153 to 2,047 s each on 16 vCPUs (Intel Xeon, Intel Xeon 6975P-C).", "RPBE stresses of the perfect crystal, for its lattice, in the DFT code (1 atoms): 5 s on 16 vCPUs (AMD EPYC).", "RPBE single point, with a search for lower electronic states, in the DFT code, 3 runs (109 to 152 atoms): 150 to 680 s each on 16 vCPUs (Intel Xeon 6975P-C).", "PBEsol single point, with a search for lower electronic states, in the DFT code, 8 runs (108 to 153 atoms): 21 to 47 s each on one H100.", "RPBE single point, with a search for lower electronic states, in the DFT code, 7 runs (108 to 153 atoms): 25 to 36 s each on one H100.", "r²SCAN single point, with a search for lower electronic states, in the DFT code, 2 runs (108 to 152 atoms): 49 to 52 s each on one H200.", "r²SCAN relaxations of forms, paths and saddles in the DFT code, 4 runs (108 to 109 atoms): 270 to 556 s each on 8 vCPUs (AMD EPYC, Intel Xeon).", "PBEsol single point, with a search for lower electronic states, in the DFT code (108 atoms): 20 s on one H200.", "RPBE single point, with a search for lower electronic states, in the DFT code (108 atoms): 27 s on one H200."]}